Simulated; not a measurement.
{"formula": "Mg7Al13", "space_group": "P-3m1", "property": "Bader charges", "method": {"name": "r²SCAN, with Bader's analysis of the density", "program": "our DFT code", "known_error": "In our tests on over 100 crystals, our DFT code's and VASP's mean charges of an element differed by 0.01 e in the median, and by about 0.3 e at most, in perchlorates, where our DFT code's match a calculation with all the electrons."}, "notes": ["Sites are numbered by element in the order of the structure's list, and are given only where an element's atoms differ by 0.05 e or more.", "A Bader charge is not an oxidation state: in a salt it's usually smaller, and in an alloy it also counts how the atoms share the space.", "Our own script averages the atoms' charges, and gives any maximum of the density on a bond between two like atoms of a non-metal or metalloid to those atoms.", "Electrons between the atoms, as in an electride, count as an atom's unless the density has a maximum there."], "values": {"mean_charges_e": {"Mg": 1.51, "Al": -0.81}, "charges_of_unlike_sites_e": {"Mg1": 1.41, "Mg2": 1.53, "Mg3": 1.5, "Mg4": 1.54, "Al1": -0.99, "Al2": -1.07, "Al3": -0.74, "Al4": -0.7}, "mean_basin_volumes_Å3": {"Mg": 7.4, "Al": 25.0}}, "structure": {"cell": {"a": 5.357, "c": 15.173}, "sites": [["Mg", "1a", 0, 0, 0], ["Mg", "2c", 0, 0, 0.3933], ["Mg", "2d", "1/3", "2/3", 0.1177], ["Mg", "2d", "1/3", "2/3", 0.3221], ["Al", "2d", "1/3", "2/3", 0.6481], ["Al", "2d", "1/3", "2/3", 0.9375], ["Al", "3f", 0.5, 0, 0.5], ["Al", "6i", 0.1635, 0.8365, 0.7919]], "relaxed_in": "r²SCAN", "starting_structure": "a guess, made by putting other elements into another crystal's structure, and relaxing or resizing it with learned potentials"}, "ground_state": {"method": "r²SCAN", "program": "our DFT code", "energy_above_hull_meV_per_atom": 35, "magnetic_order": "none"}, "run_times": {"this_property": ["Our DFT code, r²SCAN single point with Bader charges (20 atoms, 243 k-points): 11 s on 16 vCPUs (AMD EPYC)."]}}